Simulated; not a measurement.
{"formula": "Cs2S2O7", "space_group": "C2/c", "property": "phonon spectrum", "method": {"name": "harmonic phonons by finite displacements in r²SCAN", "program": "Our DFT code for the forces and phonopy 4.13 for the interpolation, with our own scripts for the force constants and sums", "known_error": "In our tests of r²SCAN, 11 of 136 crystals with a measured structure had an imaginary mode, and in 7 crystals whose lowest mode was at 20i to 73i cm⁻¹, VASP's lay within 9 cm⁻¹ of it."}, "notes": ["The force constants are from frozen waves at 6 distinct wavevectors, on a superlattice that is at least 15 Å across.", "The LO–TO splitting is from Born charges and ε∞ found by perturbation theory in our DFT code with r²SCAN.", "The optical frequencies at Γ are without the shift of the longitudinal modes.", "The zone's boundary is listed only where a wave doubles the cell.", "The dispersion's lines are in the reciprocal axes of the conventional cell, and run from Γ up to the wave that doubles the primitive cell. A point with * is interpolated, which is least sure for the lowest branches, and can make a real mode imaginary. At ζ = 0 the longitudinal modes have their shift for that direction.", "A negative frequency is an imaginary one.", "Wavevectors q are in the reciprocal axes of the conventional cell.", "The remaining notes are on the crystal's structure and ground state.", "The gap in r²SCAN is typically 20 to 30% too narrow, by our tests."], "caution": "Some of these results are doubtful; see the notes after them.", "structure": {"cell": {"a": 13.516, "b": 7.917, "c": 7.995, "beta": 90.56}, "sites": [["Cs", "8f", 0.144, 0.1609, 0.3313], ["S", "8f", 0.0946, 0.312, 0.8397], ["O", "4e", 0, 0.5895, 0.25], ["O", "8f", 0.0538, 0.2093, 0.9726], ["O", "8f", 0.1401, 0.2118, 0.7088], ["O", "8f", 0.1539, 0.4537, 0.895]], "relaxed_in": "r²SCAN", "starting_structure": "a guess, made by putting other elements into another crystal's structure, and relaxing or resizing it with learned potentials"}, "values": {"has_imaginary_modes": true, "most_imaginary_frequency_cm-1": -22, "most_imaginary_at": "q = (1, 0, 0)", "highest_frequency_cm-1": 1324, "optical_frequencies_at_gamma_cm-1": [25, 27, 30, 43, 50, 50, 51, 55, 62, 67, 68, 69, 74, 74, 77, 86, 90, 96, 102, 114, 114, 120, 122, 147, 151, 188, 191, 306, 307, 311, 312, 317, 318, 448, 451, 504, 505, 544, 544, 551, 553, 554, 562, 578, 584, 639, 640, 710, 711, 724, 729, 1037, 1037, 1090, 1092, 1228, 1234, 1241, 1257, 1265, 1272, 1279, 1280], "highest_longitudinal_frequency_at_gamma_cm-1": 1324, "frequencies_at_zone_boundary_cm-1": {"q = (1, 0, 0)": [-22, -12, 16, 24, 25, 38, 40, 50, 53, 56, 60, 66, 68, 70, 71, 76, 77, 79, 89, 94, 96, 101, 113, 116, 121, 124, 146, 149, 189, 190, 305, 306, 313, 315, 316, 316, 450, 450, 505, 506, 543, 543, 552, 553, 555, 576, 584, 595, 640, 640, 711, 726, 728, 751, 1037, 1044, 1090, 1092, 1230, 1234, 1241, 1251, 1264, 1278, 1282, 1294], "q = (1, 0, 1/2)": [9, 9, 36, 36, 38, 38, 49, 49, 56, 56, 64, 64, 68, 68, 74, 74, 77, 77, 91, 91, 95, 95, 113, 113, 122, 122, 146, 146, 191, 191, 306, 306, 313, 313, 316, 316, 449, 449, 506, 506, 543, 543, 552, 552, 571, 571, 583, 583, 640, 640, 717, 717, 735, 735, 1039, 1039, 1091, 1091, 1231, 1231, 1252, 1252, 1277, 1277, 1285, 1285], "q = (1/2, 1/2, 0)": [14, 22, 36, 37, 44, 46, 47, 54, 56, 57, 60, 62, 66, 68, 73, 75, 80, 82, 89, 93, 95, 98, 115, 116, 119, 123, 147, 149, 188, 191, 306, 306, 311, 312, 315, 317, 449, 450, 504, 506, 543, 543, 552, 553, 565, 566, 580, 584, 639, 640, 712, 716, 730, 732, 1037, 1038, 1091, 1092, 1231, 1232, 1246, 1248, 1268, 1276, 1286, 1315], "q = (0, 0, 1/2)": [19, 19, 26, 26, 33, 33, 48, 48, 56, 56, 62, 62, 70, 70, 75, 75, 77, 77, 87, 87, 98, 98, 116, 116, 123, 123, 147, 147, 191, 191, 307, 307, 311, 311, 317, 317, 449, 449, 504, 504, 544, 544, 552, 552, 564, 564, 585, 585, 639, 639, 714, 714, 727, 727, 1037, 1037, 1091, 1091, 1232, 1232, 1267, 1267, 1272, 1272, 1283, 1283], "q = (1/2, 1/2, 1/2)": [27, 32, 40, 44, 49, 51, 52, 53, 54, 58, 62, 63, 68, 71, 72, 78, 81, 83, 87, 90, 93, 93, 111, 115, 119, 121, 146, 147, 191, 191, 305, 307, 311, 312, 316, 316, 449, 449, 504, 505, 543, 544, 551, 552, 553, 574, 581, 583, 639, 640, 708, 715, 728, 734, 1036, 1038, 1091, 1091, 1230, 1233, 1250, 1254, 1267, 1277, 1288, 1312]}, "dispersion_cm-1": {"(ζ, 0, 0)": {"ζ = 0": [0, 0, 0, 27, 28, 30, 43, 50, 50, 51, 55, 61, 67, 68, 71, 74, 74, 86, 90, 93, 101, 102, 114, 114, 120, 129, 147, 151, 188, 191, 306, 307, 311, 312, 317, 318, 448, 452, 504, 505, 544, 544, 551, 554, 562, 575, 584, 597, 639, 640, 710, 724, 729, 753, 1037, 1045, 1090, 1092, 1228, 1234, 1248, 1257, 1265, 1279, 1280, 1287], "ζ = 1/2*": [-12, 5, 21, 21, 31, 34, 44, 47, 51, 51, 58, 59, 66, 68, 71, 72, 78, 87, 91, 93, 97, 102, 112, 118, 119, 126, 147, 150, 189, 191, 306, 306, 312, 313, 317, 318, 449, 451, 504, 506, 544, 544, 552, 553, 559, 575, 584, 596, 639, 640, 711, 725, 728, 752, 1037, 1044, 1090, 1092, 1231, 1232, 1245, 1254, 1264, 1278, 1281, 1291], "ζ = 1": [-22, -12, 16, 24, 25, 38, 40, 50, 53, 56, 60, 66, 68, 70, 71, 76, 77, 79, 89, 94, 96, 101, 113, 116, 121, 124, 146, 149, 189, 190, 305, 306, 313, 315, 316, 316, 450, 450, 505, 506, 543, 543, 552, 553, 555, 576, 584, 595, 640, 640, 711, 726, 728, 751, 1037, 1044, 1090, 1092, 1230, 1234, 1241, 1251, 1264, 1278, 1282, 1294]}, "(0, ζ, 0)": {"ζ = 0": [0, 0, 0, 25, 27, 30, 43, 50, 50, 52, 59, 61, 67, 68, 69, 74, 76, 77, 86, 96, 98, 102, 114, 120, 122, 134, 147, 151, 188, 193, 306, 307, 311, 312, 317, 318, 448, 451, 504, 508, 544, 544, 551, 553, 554, 562, 578, 584, 640, 640, 710, 711, 729, 731, 1037, 1037, 1092, 1092, 1228, 1235, 1241, 1257, 1265, 1272, 1280, 1324], "ζ = 1/2*": [-12, 23, 26, 41, 42, 47, 52, 54, 57, 58, 63, 64, 67, 67, 72, 76, 78, 84, 86, 95, 95, 95, 116, 117, 118, 122, 147, 149, 188, 192, 305, 306, 312, 313, 315, 316, 448, 451, 504, 507, 542, 544, 552, 553, 553, 572, 580, 584, 639, 640, 709, 721, 729, 730, 1037, 1038, 1091, 1092, 1230, 1234, 1245, 1248, 1266, 1281, 1283, 1317], "ζ = 1": [-22, -12, 16, 24, 25, 38, 40, 50, 53, 56, 60, 66, 68, 70, 71, 76, 77, 79, 89, 94, 96, 101, 113, 116, 121, 124, 146, 149, 189, 190, 305, 306, 313, 315, 316, 316, 450, 450, 505, 506, 543, 543, 552, 553, 555, 576, 584, 595, 640, 640, 711, 726, 728, 751, 1037, 1044, 1090, 1092, 1230, 1234, 1241, 1251, 1264, 1278, 1282, 1294]}, "(0, 0, ζ)": {"ζ = 0": [0, 0, 0, 27, 28, 30, 43, 50, 50, 51, 55, 61, 67, 68, 72, 74, 74, 81, 86, 90, 102, 106, 114, 114, 120, 136, 147, 151, 188, 191, 306, 307, 311, 312, 317, 318, 448, 451, 504, 505, 544, 544, 551, 554, 562, 565, 584, 587, 639, 640, 710, 722, 724, 729, 1037, 1038, 1090, 1092, 1228, 1234, 1257, 1265, 1272, 1279, 1280, 1288], "ζ = 1/4*": [11, 12, 24, 28, 30, 33, 42, 50, 52, 54, 61, 64, 67, 68, 73, 73, 76, 80, 86, 88, 100, 103, 114, 117, 118, 132, 147, 150, 189, 192, 306, 307, 311, 312, 317, 318, 448, 451, 504, 505, 544, 544, 551, 553, 563, 564, 585, 586, 639, 639, 711, 718, 725, 729, 1037, 1038, 1090, 1092, 1230, 1233, 1262, 1266, 1271, 1278, 1280, 1287], "ζ = 1/2": [19, 19, 26, 26, 33, 33, 48, 48, 56, 56, 62, 62, 70, 70, 75, 75, 77, 77, 87, 87, 98, 98, 116, 116, 123, 123, 147, 147, 191, 191, 307, 307, 311, 311, 317, 317, 449, 449, 504, 504, 544, 544, 552, 552, 564, 564, 585, 585, 639, 639, 714, 714, 727, 727, 1037, 1037, 1091, 1091, 1232, 1232, 1267, 1267, 1272, 1272, 1283, 1283]}}, "density_of_states": {"bin_width_cm-1": 100, "percent_of_modes": [33, 13, 0, 9, 3, 15, 3, 6, 0, 0, 6, 0, 11, 1], "percent_imaginary": 0.3}, "mean_frequency_cm-1": null, "zero_point_energy_meV_per_atom": null, "vibrational_entropy_J_per_K_mol_atoms": null, "isochoric_heat_capacity_J_per_K_mol_atoms": null}, "ground_state": {"method": "r²SCAN", "program": "our DFT code", "energy_above_hull_meV_per_atom": 0, "magnetic_order": "none"}, "notes_on_the_results": {"notes": ["There are imaginary modes at 1 of the 6 wavevectors that were calculated. The lowest calculated mode is 22i cm⁻¹ at the zone-boundary point q = (1, 0, 0). It has 62% of its kinetic energy on Cs, 25% on O and 14% on S. So the crystal would probably distort at 0 K, unless zero-point motion prevents it. Heat can make such a structure stable, which harmonic phonons can't show.", "The sums over the modes don't count as values, since they need every mode to be real. With every imaginary mode, which is 0.3% of all, taken as a real one of the same size, the sums over the zone give a mean frequency of 444 cm⁻¹, a zero-point energy of 82.5 meV per atom, and at 298 K an entropy of 27.0 and a heat capacity of 17.2 J/(K·mol of atoms). The lowest gap in the spectrum runs from 151 to 188 cm⁻¹."]}, "run_times": {"this_property": ["Our DFT code, r²SCAN single point (22 atoms, 32 k-points): 19 s on 4 vCPUs (Intel Xeon).", "Our DFT code, r²SCAN single point, 151 runs: from 7 s (22 atoms, 32 k-points) to 92 s (44 atoms, 16 k-points) on 16 vCPUs (Intel Xeon), summing to 58 min.", "Our DFT code, r²SCAN DFPT permittivity and Born charges with their ground state (22 atoms, 24 k-points, further k-points of its own for the field's response): 16 s on 16 vCPUs (Intel Xeon).", "phonopy, phonon spectrum and thermal properties from given force constants (22 atoms): 5 s on 4 vCPUs (AMD EPYC).", "phonopy, phonon density of states from given force constants (22 atoms): 3 s on 4 vCPUs (AMD EPYC).", "phonopy, phonon dispersion from given force constants (22 atoms): 2 s on 4 vCPUs (AMD EPYC).", "Together these used 16 vCPU-hours."]}}